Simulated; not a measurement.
{"film": "amorphous In–Ga oxide (In:Ga = 1:1)", "defect": "two H in an oxygen vacancy", "series": "Pairs of H in oxygen vacancies in amorphous In–Ga oxide (In:Ga = 1:1), from site to site", "method": "Plane-wave PAW DFT in our DFT code, at the one k-point (¼, ¼, ¼) and at the film's own fixed lattice. r²SCAN found the structures, with the middle of a smooth cutoff at 330 eV in the searches and then at 540 eV. HSE06, DD-PBE0 and HISS are single points at those structures, at 510 eV. DD-PBE0 has 1/ε∞ = 0.275 of exact exchange, by the film's calculated ε∞, and HISS is a double range-separated hybrid. An even number of electrons was relaxed without spin, and then tested for a lower magnetic state in r²SCAN, but in the hybrids only at saddles with a narrow gap. \"HSE06, relaxed\" is no single point, but has each structure converged again in HSE06. At each charge DFT relaxed starting structures about the site, and for a full shell that stayed there a learned potential proposed more. The lowest form at the site was taken, which needn't be the lowest in the cell. Where hops were searched, it then settled, step by step, into any lower minimum that it reaches with its electrons kept, either over less than 0.2 eV or, if that minimum is no hop away, by a way no higher than its lowest hop. Values are for the settled form unless they say otherwise. At charge 0 only forms with both H on metals were searched, and others may lie lower. At +2, which was searched less widely, the pair is H₂, or one H on metal with a hydroxyl near it. A hop moves an O or H by over 1.5 Å to another site, or changes what an H is bonded to. It keeps any trapped electrons at every minimum and saddle on its way, and in r²SCAN has a barrier back of at least 0.15 eV. Its barrier is r²SCAN's highest saddle over the start, with no zero-point energy or correction for images. Where it has several, those within 0.1 eV of that one were tested too, and some lower ones, as where its prefactor is large. Its rate adds the waiting time over any of them that lengthens the wait by a quarter or more in some method. An untested one may still be the slowest. A rate is along that one way, and counts no time in any minimum but the start. A hop's end may fall further. A single hop may be undone, so these aren't the activation energies of diffusion. Climbing-image nudged elastic bands (NEBs) ran towards the likeliest neighbouring minima. A saddle was sought at each hump, and any that converged was relaxed down both sides, until saddles, or NEBs with no hump, joined the two ends, or a few rounds had run. The lowest hops found are given, with each sort of end in turn. Rates are from harmonic transition-state theory with quantum modes and no thermal expansion, times Skodje and Truhlar's tunnelling factor for a parabolic barrier. A prefactor is one saddle's rate divided by exp(−barrier/kT), so it includes the zero-point energy, which the barrier leaves out. Every method's rate has r²SCAN's prefactor, in which any other mode within 15 cm⁻¹ of zero counts as 15. The modes are the whole cell's, at the lower cutoff. Structures and charges are r²SCAN's. In, Ga and Zn count as bonded to O within 2.65, 2.35 and 2.5 Å, and to H within 2.45, 2.2 and 2.25. A bond to O is broken or made if it passes that by 0.15 Å on both sides. Coordinates are in Å from the O, the vacant site, the H or the middle of two H.", "film's_making": "The film is modelled by 8 cubic, periodic and stoichiometric cells of 180 atoms, with no surface and no hydrogen of their own. A learned potential cooled each from a melt, at 10 K/ps from 1,900 to 700 K, at no pressure. r²SCAN relaxed the cells to zero pressure, though a cube keeps a shear stress of about 1 GPa, and aged them: it put a vacancy (neutral, and +2) or a proton at each O, or a hydride beside each metal atom, relaxed, undid that and relaxed again, and kept any form that was over 0.04 eV lower with no O–O or metal–metal bond. A wider search can still find lower ones. A sputtered or ALD film isn't made so, and its structure may differ.", "known_errors": "At 34 sites r²SCAN's search was repeated with twice the effort and another seed. Of their 50 lowest barriers, 37 stayed within 0.05 eV. The rest moved by a median of 24%, and three several-fold, mostly as the defect began in another form. At the full cutoff and with opposite finite differences, 12 hops' r²SCAN prefactors moved by 0.08 of a decade (root mean square; 20%), but the harmonic approximation itself wasn't tested. Converged again in cells eight times as large, in r²SCAN at the lower cutoff, 61 barriers moved by 0.10 eV (root mean square; 12% of their mean), and most where the defect rearranges the film widely. Nine more had saddles whose filled level lay over r²SCAN's conduction edge or within 0.3 eV of it, and at least four of those ionised. Even with their electrons kept at the defect, the nine fell by 25% on average (17% in HSE06 at those structures), and two by over 75%. At the same structures, 31 r²SCAN barriers differed in VASP by 0.05 eV (root mean square; 6%). Against the RPA at the same structures, 36 barriers of defects with H were on average 12% lower in r²SCAN, and 7 to 8% in HSE06 and DD-PBE0, while HISS's scattered by 12%. For 24 of bare vacancies, the root mean square difference was 5% in HSE06 and DD-PBE0, 10% in r²SCAN and 14% in HISS.", "lab_check": "We found no measured barrier or rate that is known to be this defect's, so these values are unchecked. Models of films' anneals and transistors' drift that were built on like calculations have missed their tests against measurements.", "cell": {"atoms": "In36 Ga36 O108", "side_Å": 13.16, "film's_density_g/cm³": 6.02}, "site": "cell 8, site 73 (In2Ga), an O that was chosen at random, apart from its cell's others", "charges": [{"charge": "0", "start": {"vacant_O_site_in_the_perfect_film": {"its_metals_(and_how_many_O_each_has)": "Ga at 1.83 Å (4 O), In at 2.11 Å (5 O), In at 2.16 Å (6 O)", "Bader_charge_e": -1.28, "electron's_potential_energy_over_the_mean_at_O_eV": -0.16}, "hydrogen_is": "two H on metals", "hydrogen": [{"nearest_O_Å": 2.522, "its_metals": "Ga at 1.63 Å (4 O), In at 2.06 Å (5 O)", "other_H_Å": 2.402, "Bader_charge_e": -0.45}, {"nearest_O_Å": 2.601, "its_metals": "In at 1.73 Å (4 O)", "other_H_Å": 2.402, "Bader_charge_e": -0.37}]}, "search": "31 relaxations at neighbouring places, 17 NEBs and 22 saddles", "ionising": "It can give electrons to the conduction band, as it becomes one H on metal and a hydroxyl. In r²SCAN the lowest such way found has its top 2.41 eV over the start. That is only an upper bound, and has no rate, since the band lies well over its true edge at this k-point.", "hops": [{"hop": "from two H on metals to one H on metal and a hydroxyl", "saddles_on_the_way": 1, "H_moves_Å": [2.53, 0.1], "film's_change": {"furthest_move": "O by 0.64 Å", "move_over_0.5_Å": "1 O", "bonds_broken": "1 In–O and 1 Ga–O"}, "saddle": {"its_unstable_mode_moves_most": "H", "hydrogen": [{"nearest_O_Å": 1.409, "next_O_Å": 2.62, "between_those_O_Å": 3.09, "nearest_O's_metals": "In at 2.18 Å (6 O), In at 2.19 Å (4 O), In at 2.56 Å (5 O)", "its_metals": "Ga at 1.66 Å (3 O), In at 2.34 Å (4 O)", "other_H_Å": 2.686, "Bader_charge_e": -0.05}, {"nearest_O_Å": 2.662, "its_metals": "In at 1.72 Å (4 O)", "other_H_Å": 2.686, "Bader_charge_e": -0.37}], "atoms_within_3.5_Å_of_the_moving_H_xyz": "H 0.00 0.00 0.00; O 0.87 -1.05 -0.34; Ga -0.12 0.81 1.44; In 1.03 0.26 -2.09; O -0.30 -0.72 2.49; In -2.37 0.62 -0.96; O -2.17 -1.55 -0.16; In -0.77 -2.26 1.22; H 0.40 1.86 -1.90; O 1.83 0.78 1.82; O -1.36 -0.32 -2.56; In 2.83 -0.88 0.58; O -0.90 1.89 2.71; O -2.97 1.57 0.78", "imaginary_wavenumber_cm⁻¹": 1198}, "end": {"hydrogen_is": "one H on metal and a hydroxyl", "hydrogen": [{"nearest_O_Å": 0.969, "next_O_Å": 2.0, "between_those_O_Å": 2.93, "nearest_O's_metals": "In at 2.16 Å (6 O), In at 2.20 Å (4 O)", "other_H_Å": 3.618, "Bader_charge_e": 0.54}, {"nearest_O_Å": 2.658, "its_metals": "In at 1.72 Å (4 O)", "other_H_Å": 3.618, "Bader_charge_e": -0.36}], "trapped_electrons": {"of_the_highest_filled_level": "Ga with 3 O has 26% (and gains 0.79 e), In with 5 O has 14% (and gains 0.39 e)", "closest_of_those_metals": "Ga–In at 2.80 Å, against 3.40 in the perfect film"}}, "end_over_the_start_eV": {"r²SCAN": 0.47, "HSE06": 0.42, "DD-PBE0": 0.44, "HISS": 0.56, "HSE06, relaxed": 0.42}, "barrier_eV": {"r²SCAN": 1.27, "HSE06": 1.32, "DD-PBE0": 1.35, "HISS": 1.47, "HSE06, relaxed": 1.32}, "barrier's_range_across_methods": {"eV": 0.2, "percent_of_their_mean": 15}, "zero-point_change_eV": -0.05, "rates": {"100 °C": {"prefactor_THz": 170.0, "log10_of_the_rate_per_second": {"r²SCAN": -2.9, "HSE06": -3.6, "DD-PBE0": -4.0, "HISS": -5.6, "HSE06, relaxed": -3.5}, "range_in_decades": 2.7, "H's_rate_over_D's": 3.0}, "250 °C": {"prefactor_THz": 77.0, "log10_of_the_rate_per_second": {"r²SCAN": 1.6, "HSE06": 1.2, "DD-PBE0": 0.9, "HISS": -0.3, "HSE06, relaxed": 1.2}, "range_in_decades": 1.9, "H's_rate_over_D's": 2.0}, "400 °C": {"prefactor_THz": 57.0, "log10_of_the_rate_per_second": {"r²SCAN": 4.2, "HSE06": 3.9, "DD-PBE0": 3.6, "HISS": 2.8, "HSE06, relaxed": 3.9}, "range_in_decades": 1.5, "H's_rate_over_D's": 1.7}}}, {"hop": "from two H on metals to H₂", "saddles_on_the_way": 1, "H_moves_Å": [2.26, 0.59], "film's_change": {"furthest_move": "O by 1.04 Å", "move_over_0.5_Å": "1 O and 1 In", "bonds_broken": "1 Ga–O", "bonds_made": "1 In–O"}, "saddle": {"its_unstable_mode_moves_most": "H", "hydrogen": [{"nearest_O_Å": 2.839, "its_metals": "Ga at 2.08 Å (3 O), In at 2.25 Å (4 O)", "other_H_Å": 0.928, "Bader_charge_e": -0.01}, {"nearest_O_Å": 2.69, "its_metals": "In at 1.95 Å (4 O)", "other_H_Å": 0.928, "Bader_charge_e": -0.26}], "atoms_within_3.5_Å_of_the_moving_H_xyz": "H 0.00 0.00 0.00; H 0.40 0.25 -0.80; Ga -0.07 -0.78 1.93; In 1.07 -1.51 -1.28; In -2.28 -0.90 -0.17; O 2.13 1.73 0.72; O -1.18 -1.81 -1.84; O 0.94 -2.67 0.47; O -2.18 1.11 -1.57; O -0.47 2.72 1.16; O 1.87 -0.76 2.43; O 2.94 -0.52 -1.22; In -1.58 2.88 -0.57; Ga 3.02 1.23 -0.80; O -3.06 0.12 1.49; O -0.83 0.32 3.29", "imaginary_wavenumber_cm⁻¹": 655}, "end": {"hydrogen_is": "H₂", "hydrogen": [{"nearest_O_Å": 2.33, "other_H_Å": 0.749, "Bader_charge_e": 0.0}, {"nearest_O_Å": 2.35, "other_H_Å": 0.749, "Bader_charge_e": -0.04}], "trapped_electrons": {"of_the_highest_filled_level": "Ga with 3 O has 24% (and gains 0.76 e), In with 4 O has 12% (and gains 0.38 e)", "closest_of_those_metals": "Ga–In at 2.92 Å, against 3.33 in the perfect film"}}, "end_over_the_start_eV": {"r²SCAN": 0.6, "HSE06": 0.73, "DD-PBE0": 0.78, "HISS": 1.02, "HSE06, relaxed": 0.74}, "barrier_eV": {"r²SCAN": 1.39, "HSE06": 1.52, "DD-PBE0": 1.58, "HISS": 1.77, "HSE06, relaxed": 1.53}, "barrier's_range_across_methods": {"eV": 0.38, "percent_of_their_mean": 24}, "zero-point_change_eV": -0.08, "rates": {"100 °C": {"prefactor_THz": 190.0, "log10_of_the_rate_per_second": {"r²SCAN": -4.5, "HSE06": -6.3, "DD-PBE0": -7.0, "HISS": -9.6, "HSE06, relaxed": -6.4}, "range_in_decades": 5.1, "H's_rate_over_D's": 1.8}, "250 °C": {"prefactor_THz": 120.0, "log10_of_the_rate_per_second": {"r²SCAN": 0.6, "HSE06": -0.6, "DD-PBE0": -1.1, "HISS": -3.0, "HSE06, relaxed": -0.6}, "range_in_decades": 3.6, "H's_rate_over_D's": 1.6}, "400 °C": {"prefactor_THz": 95.0, "log10_of_the_rate_per_second": {"r²SCAN": 3.5, "HSE06": 2.6, "DD-PBE0": 2.2, "HISS": 0.7, "HSE06, relaxed": 2.5}, "range_in_decades": 2.8, "H's_rate_over_D's": 1.5}}}, {"hop": "H moves among the metals", "saddles_on_the_way": 1, "H_moves_Å": [0.3, 3.05], "film's_change": {"furthest_move": "O by 1.31 Å", "move_over_0.5_Å": "5 O and 2 In", "bonds_broken": "1 In–O and 3 Ga–O", "bonds_made": "1 In–O and 1 Ga–O"}, "saddle": {"its_unstable_mode_moves_most": "H", "hydrogen": [{"nearest_O_Å": 2.372, "its_metals": "Ga at 1.70 Å (4 O), In at 1.92 Å (5 O)", "other_H_Å": 3.788, "Bader_charge_e": -0.45}, {"nearest_O_Å": 2.244, "its_metals": "Ga at 1.61 Å (3 O), In at 2.24 Å (5 O)", "other_H_Å": 3.788, "Bader_charge_e": -0.44}], "atoms_within_3.5_Å_of_the_moving_H_xyz": "H 0.00 0.00 0.00; Ga -0.02 1.52 -0.52; In -0.39 -2.18 0.38; O -1.39 -1.15 -1.33; Ga 1.71 0.16 1.45; O 1.61 1.73 0.40; O 1.63 -1.55 0.85; O -1.85 1.76 -0.11; Ga -2.72 0.15 -1.09; O 0.70 0.52 2.97; O -0.15 2.82 -1.81", "imaginary_wavenumber_cm⁻¹": 206}, "end": {"hydrogen_is": "two H on metals", "hydrogen": [{"nearest_O_Å": 2.438, "its_metals": "Ga at 1.69 Å (4 O), In at 2.04 Å (5 O)", "other_H_Å": 5.281, "Bader_charge_e": -0.47}, {"nearest_O_Å": 2.383, "its_metals": "Ga at 1.53 Å (3 O)", "other_H_Å": 5.281, "Bader_charge_e": -0.38}]}, "end_over_the_start_eV": {"r²SCAN": 0.8, "HSE06": 0.82, "DD-PBE0": 0.82, "HISS": 0.73, "HSE06, relaxed": 0.83}, "barrier_eV": {"r²SCAN": 1.56, "HSE06": 1.65, "DD-PBE0": 1.68, "HISS": 1.77, "HSE06, relaxed": 1.65}, "barrier's_range_across_methods": {"eV": 0.21, "percent_of_their_mean": 12}, "zero-point_change_eV": -0.03, "rates": {"100 °C": {"prefactor_THz": 16.0, "log10_of_the_rate_per_second": {"r²SCAN": -7.9, "HSE06": -9.1, "DD-PBE0": -9.5, "HISS": -10.7, "HSE06, relaxed": -9.1}, "range_in_decades": 2.8, "H's_rate_over_D's": 1.1}, "250 °C": {"prefactor_THz": 15.0, "log10_of_the_rate_per_second": {"r²SCAN": -1.8, "HSE06": -2.7, "DD-PBE0": -3.0, "HISS": -3.8, "HSE06, relaxed": -2.7}, "range_in_decades": 2.0, "H's_rate_over_D's": 1.1}, "400 °C": {"prefactor_THz": 15.0, "log10_of_the_rate_per_second": {"r²SCAN": 1.5, "HSE06": 0.8, "DD-PBE0": 0.6, "HISS": -0.1, "HSE06, relaxed": 0.8}, "range_in_decades": 1.6, "H's_rate_over_D's": 1.1}}}]}], "note_on_the_runs": "A run of rough relaxations has up to four, with the time of all and the steps of the longest.", "run_times": ["rough r²SCAN relaxations of a search, in our DFT code, 8 runs (181 atoms): 388 to 598 s each on 8 vCPUs (AMD EPYC).", "rough r²SCAN bands, with their saddles and descents, in our DFT code, 17 runs (181 atoms): 423 to 2,369 s each on 8 vCPUs (AMD EPYC).", "r²SCAN saddle search and single point, in our DFT code, 4 runs (181 atoms): 325 to 438 s each on 8 vCPUs (AMD EPYC).", "single points in HSE06, DD-PBE0, HISS, with the search for lower states, in our DFT code, 6 runs (181 atoms): 39 to 113 s each on one H200.", "HSE06 saddle search and single point, in our DFT code, 3 runs (181 atoms): 28 to 39 s each on one H200.", "r²SCAN relaxation and single point, in our DFT code, 3 runs (181 atoms): 281 to 304 s each on 8 vCPUs (AMD EPYC, Intel Xeon).", "HSE06 relaxation and single point, in our DFT code, 3 runs (181 atoms): 23 to 31 s each on one H200.", "the whole cell's rough r²SCAN force constants, by finite differences, in our DFT code, 4 runs (181 atoms): 183 to 226 s each on one H200."]}